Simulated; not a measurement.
{"material": "R-3m Ti₈C₅(01-12) on I-42d CdSnAs₂(100)", "family": "metals on semiconductors and insulators", "design": {"substrate": "CdSnAs2", "film": "Ti8C5", "fit": 1}, "method": "One abrupt interface between two stoichiometric slabs in vacuum, at 0 K, with the film strained to the substrate. Indices are on the axes of each space group's standard setting. Each crystal was relaxed beforehand in r²SCAN+rVV10 in VASP. The learned potential PET-MAD ranked its faces and endings, and with D3 chose the arrangement, and but for magnetic metals and some other magnets set the film's thinning and inner displacements and each slab's far face, which DFT holds as they are. r²SCAN+rVV10 in our DFT code (PAW, 480 eV, dipole correction) relaxed up to 6 Å on each side of the interface, and the same atoms of each slab alone, for up to three pairs of endings. The values are those of the pair with the highest work of separation less the cost of its two cuts, which is the potential's less what the bare slabs gain in DFT. Band edges are those of the unstrained bulk crystals in HSE06, plus any spin–orbit shift from r²SCAN in VASP, lined up by the atoms' potentials in each slab's middle, and followed to the interface along any field there.", "check_against_measurements": {"summary": "The barriers were compared with published measurements on 249 pairs, whatever face was measured and with a pair's two barriers related by its measured gap, and were 0.45 eV off for electrons and 0.53 for holes (root mean square), with the largest misses on wide gaps. Their differences between two substrates under one metal beat predicting none, though for electrons only narrowly without the gaps of over 5 eV, but those between two metals on one substrate didn't: they were 0.44 eV off against 0.38, though 70% of those measured at 0.2 eV or more had the right sign. The works were compared with those of 62 pairs, mostly from liquid drops on ceramics or glass and then raised by 28% (the median by which the solid metals' calculated surface energies exceed their liquids' measured surface tensions), and were 0.76 J/m² too high on average, most of all on nitrides, SiC and diamond, and their differences were worse than predicting none (1.04 against 0.54 J/m²). The dipole is unchecked. Where two metals' barriers were calculated to differ by 0.65 eV or more, the measured difference was typically a third of that, so a ranking of metals is the calculation's, and may not hold in real contacts. The 25 electron barriers that were calculated at 0.6 eV or less, with 1.5 eV or more for holes, were 0.5 eV too low on average. About a fifth of the library was added after this comparison: most of its magnets, ordered alloys and semimetals, every crystal of over 24 atoms, and those with Pr, Nd or a noble gas. Eleven electron barriers with those metals, seven of them Cr's, were then 0.77 eV off, or 0.43 without Cr on BN, which was 2.2 eV too low. Three more were stopped unfinished.", "properties": {"electron barrier": {"bar": "missed, with an error in a change of substrate of 0.63 eV, against a bar of 0.40 and 1.31 for predicting no change", "least_change_taken_as_resolved": "0.65 eV"}, "hole barrier": {"bar": "missed, with an error in a change of substrate of 0.80 eV, against a bar of 0.40 and 1.71 for predicting no change", "least_change_taken_as_resolved": "0.8 eV"}}, "failed": {"a barrier's change between two metals on one substrate": "an error of 0.44 eV, against a bar of 0.40 and 0.38 for predicting no change", "work of separation": "an error in a change of 1.04 J/m², against a bar of 0.45 and 0.54 for predicting no change"}}, "warnings": ["Nothing tests how far the two crystals would react in time, or whether this interface could be grown. Other faces, endings or oxygen contents can give very different values."], "caution": "Some of these results are doubtful; see the notes after them.", "substrate": {"formula": "CdSnAs2", "space_group": "I-42d", "lattice_lengths_A": [6.121, 6.121, 11.989], "face": "(100)", "cells_in_the_ending": 1, "outer_planes_before_relaxing": "As₂, Cd₂Sn₂ at 1.5 Å (the cut goes through a plane of As₄, and leaves it partly filled, with As₂)", "on_the_relaxed_bare_face": "each element's outermost atom lies at a depth of 0.0 Å for As, 1.6 Å for Sn and 1.8 Å for Cd", "hse06_gap_eV": 0.19, "r2scan_rvv10_gap_without_spin_orbit_coupling_eV": 0.05, "spin_orbit_coupling_included": true, "bare_ionisation_energy_eV": 4.97, "bare_electron_affinity_eV": 4.78}, "film": {"formula": "Ti8C5", "space_group": "R-3m", "lattice_lengths_A": [6.117, 6.117, 14.826], "face": "(01-12)", "cells_in_the_ending": 1, "outer_planes_before_relaxing": "Ti₄C₂, Ti₄C₃ at 2.2 Å", "on_the_relaxed_bare_face": "each element's outermost atom lies at a depth of 0.0 Å for C and 0.1 Å for Ti", "note": "The lattice lengths are the unstrained crystal's, and the bare levels the strained film's.", "bare_work_function_eV": 3.76}, "fit": "2 cells of Ti₈C₅(01-12) on 1 of CdSnAs₂(100), with [2-1-10] along [010], in 73.4 Å² and 142 atoms; the film is strained by +0.1% and −1.3% in the plane and +0.3% along its normal", "values": {"electron_barrier_eV": -0.41, "hole_barrier_eV": 0.6, "work_of_separation_J_per_m2": 2.14, "shortest_distance_across_A": 2.4, "interface_dipole_eV": -0.62}, "standard_errors": {"electron_barrier_eV": 0.41, "hole_barrier_eV": 0.41, "interface_dipole_eV": 0.41}, "definitions": {"electron_barrier_eV": "The substrate's conduction edge less the Fermi level.", "hole_barrier_eV": "The Fermi level less the substrate's valence edge.", "work_of_separation_J_per_m2": "The energy to part the interface into two relaxed slabs, with the film still strained.", "shortest_distance_across_A": "The shortest distance between an atom of the substrate and one of the film.", "interface_dipole_eV": "How far joining raises the film's levels against the substrate's, from where a common vacuum level puts them.", "standard_errors": "Rough allowances for tied endings, a field in a slab, charge in r²SCAN's bands or a semimetal's gap on the k-mesh. They aren't statistical, and leave out the method's own error."}, "search": ["the learned potential PET-MAD, with D3's dispersion, relaxed 64 placings of 2 pairs of endings, and has a work of separation of 2.39 J/m² for this one", "CdSnAs₂ ends, before relaxing and in one cell of its face, in As₂, Cd₂Sn₂ at 1.5 Å (the cut goes through a plane of As₄, and leaves it partly filled, with As₂)", "Ti₈C₅ ends, before relaxing and in one cell of its face, in Ti₄C₂, Ti₄C₃ at 2.2 Å"], "other_endings": ["in the same DFT with Ti₈C₅ ending in Ti₄C₃, Ti₄C₂ at 2.2 Å, which ranks 0.69 J/m² behind: electron barrier −0.26 eV, hole barrier 0.46 eV, dipole −0.45 eV and work of separation 1.46 J/m², with a bare work function of 4.06 eV for Ti₈C₅ and C–As nearest across (its joined cell's furthest atom, of As, moved 1.24 Å; less sure, for charge in r²SCAN's own bands, a negative barrier and a rearranged joined cell)"], "bonding": "shortest distance across 2.40 Å (Ti–As, the film's atom first); contacts within 1.17 times their covalent radii and 0.7 Å of both atoms' shortest: Ti–As 12.3 per nm² at 2.40–3.04 Å, C–Cd 1.4 per nm² at 2.42 Å, Ti–Sn 2.7 per nm² at 2.76–3.00 Å, Ti–Cd 5.5 per nm² at 3.08–3.14 Å", "structure": {"cell_A": [[6.121, 0.0, 0.0], [0.0, 11.989, 0.0], [0.0, 0.0, 50.4]], "symbols": "As As Cd Cd Sn Sn As As As As Cd Cd Sn Sn As As As As Cd Cd Sn Sn As As As As Cd Cd Sn Sn As As As As Cd Cd Sn Sn As As As As Cd Cd Sn Sn As As As As Cd Cd Sn Sn As As As As Cd Cd Sn Sn As As Ti Ti C C C Ti Ti Ti Ti C C Ti Ti Ti Ti C C C Ti Ti Ti Ti C C Ti Ti Ti Ti C C C Ti Ti Ti Ti C C Ti Ti Ti Ti C C C Ti Ti Ti Ti C C Ti Ti Ti Ti C C C Ti Ti Ti Ti C C Ti Ti Ti Ti C C C Ti Ti Ti Ti C C Ti Ti", "substrate_atoms": 64, "positions_from_the_learned_potential_A": [[5.05, 0.55, 7.07], [0.71, 10.83, 7.19], [5.69, 2.39, 8.84], [3.65, 6.8, 9.06], [5.61, 8.91, 8.7], [2.97, 11.75, 8.66], [4.46, 10.51, 10.42], [1.38, 7.63, 10.08], [1.67, 1.54, 10.12], [4.61, 4.51, 10.07], [2.96, 8.92, 11.78], [0.07, 0.07, 11.68], [3.08, 3.05, 11.68], [0.05, 5.99, 11.65], [1.53, 4.5, 13.19], [4.56, 1.5, 13.22], [4.62, 7.49, 13.22], [1.53, 10.49, 13.25], [6.12, 3.0, 14.75], [3.06, 5.99, 14.75], [6.12, 8.99, 14.75], [3.06, 0.0, 14.75], [4.59, 10.49, 16.26], [1.5, 7.49, 16.28], [1.56, 1.5, 16.28], [4.59, 4.5, 16.31], [3.06, 8.99, 17.81], [6.12, 0.0, 17.81], [3.06, 3.0, 17.81], [6.12, 5.99, 17.81], [1.53, 4.5, 19.32], [4.56, 1.5, 19.34], [4.62, 7.49, 19.34], [1.53, 10.49, 19.37], [6.12, 3.0, 20.87], [3.06, 5.99, 20.87], [6.12, 8.99, 20.87], [3.06, 0.0, 20.87], [4.59, 10.49, 22.38], [1.5, 7.49, 22.4], [1.56, 1.5, 22.4], [4.59, 4.5, 22.43], [3.06, 8.99, 23.93], [6.12, 0.0, 23.93], [3.06, 3.0, 23.93], [6.12, 5.99, 23.93], [1.53, 4.5, 25.44], [4.56, 1.5, 25.46], [4.62, 7.49, 25.46], [1.53, 10.49, 25.49], [0.04, 3.0, 26.94], [2.95, 6.11, 26.98], [0.0, 8.98, 27.05], [3.04, 11.95, 26.95], [4.53, 10.51, 28.56], [1.53, 7.58, 28.69], [1.66, 1.52, 28.51], [4.64, 4.64, 28.41], [2.81, 9.32, 30.3], [6.01, 0.23, 29.99], [3.97, 2.36, 29.5], [0.39, 5.55, 30.0], [2.72, 3.39, 31.55], [5.88, 9.33, 31.46], [2.74, 9.33, 43.19], [5.92, 9.33, 43.19], [1.27, 7.8, 43.33], [4.33, 10.75, 43.33], [1.27, 10.77, 43.26], [5.91, 6.24, 43.17], [2.74, 6.23, 43.16], [1.27, 10.84, 41.11], [1.27, 7.74, 41.08], [5.86, 6.29, 41.11], [2.8, 6.28, 41.11], [4.33, 10.83, 41.09], [4.33, 7.72, 41.07], [5.82, 6.34, 39.01], [2.84, 6.33, 39.01], [4.33, 10.8, 38.96], [1.27, 7.81, 38.96], [4.33, 7.8, 38.95], [2.84, 9.25, 38.88], [5.82, 9.27, 38.89], [4.33, 7.87, 36.84], [4.34, 10.74, 36.79], [2.8, 9.31, 36.8], [5.86, 9.31, 36.78], [1.27, 7.89, 36.79], [1.26, 10.75, 36.74], [2.76, 9.36, 34.73], [5.91, 9.36, 34.67], [1.27, 7.83, 34.64], [4.33, 10.81, 34.63], [1.27, 10.82, 34.63], [5.9, 6.3, 34.63], [2.76, 6.3, 34.64], [1.25, 4.98, 32.57], [1.32, 7.75, 32.58], [5.84, 6.37, 32.44], [2.82, 6.35, 32.48], [4.35, 4.95, 32.61], [4.32, 7.73, 32.5], [2.74, 3.33, 43.19], [5.92, 3.33, 43.19], [1.27, 1.81, 43.33], [4.33, 4.76, 43.33], [1.27, 4.78, 43.26], [5.91, 0.24, 43.17], [2.74, 0.24, 43.16], [1.27, 4.84, 41.11], [1.27, 1.75, 41.08], [5.86, 0.29, 41.11], [2.8, 0.29, 41.11], [4.33, 4.84, 41.09], [4.33, 1.73, 41.07], [5.82, 0.34, 39.01], [2.84, 0.34, 39.01], [4.33, 4.8, 38.96], [1.27, 1.81, 38.96], [4.33, 1.8, 38.95], [2.84, 3.26, 38.88], [5.82, 3.28, 38.89], [4.33, 1.87, 36.84], [4.33, 4.74, 36.8], [2.8, 3.31, 36.79], [5.86, 3.31, 36.8], [1.27, 1.89, 36.8], [1.27, 4.75, 36.75], [2.75, 3.37, 34.7], [5.89, 3.36, 34.71], [1.27, 1.82, 34.65], [4.33, 4.83, 34.65], [1.26, 4.82, 34.66], [5.9, 0.3, 34.61], [2.77, 0.3, 34.62], [1.31, 10.93, 32.55], [1.25, 1.72, 32.62], [5.86, 0.34, 32.42], [2.81, 0.34, 32.45], [4.28, 10.91, 32.58], [4.34, 1.7, 32.41]], "relaxed_positions_A": [[5.05, 0.55, 7.07], [0.71, 10.83, 7.19], [5.69, 2.39, 8.84], [3.65, 6.8, 9.06], [5.61, 8.91, 8.7], [2.97, 11.75, 8.66], [4.46, 10.51, 10.42], [1.38, 7.63, 10.08], [1.67, 1.54, 10.12], [4.61, 4.51, 10.07], [2.96, 8.92, 11.78], [0.07, 0.07, 11.68], [3.08, 3.05, 11.68], [0.05, 5.99, 11.65], [1.53, 4.5, 13.19], [4.56, 1.5, 13.22], [4.62, 7.49, 13.22], [1.53, 10.49, 13.25], [6.12, 3.0, 14.75], [3.06, 5.99, 14.75], [6.12, 8.99, 14.75], [3.06, 0.0, 14.75], [4.59, 10.49, 16.26], [1.5, 7.49, 16.28], [1.56, 1.5, 16.28], [4.59, 4.5, 16.31], [3.06, 8.99, 17.81], [6.12, 0.0, 17.81], [3.06, 3.0, 17.81], [6.12, 5.99, 17.81], [1.53, 4.5, 19.32], [4.56, 1.5, 19.34], [4.62, 7.49, 19.34], [1.53, 10.49, 19.37], [6.12, 3.0, 20.87], [3.06, 5.99, 20.87], [6.12, 8.99, 20.87], [3.06, 0.0, 20.87], [4.59, 10.49, 22.38], [1.5, 7.49, 22.4], [1.56, 1.5, 22.4], [4.59, 4.5, 22.43], [3.06, 8.99, 23.93], [6.12, 0.0, 23.93], [3.06, 3.0, 23.93], [6.12, 5.99, 23.93], [1.53, 4.5, 25.44], [4.56, 1.5, 25.46], [4.62, 7.49, 25.46], [1.53, 10.49, 25.49], [0.0, 3.05, 26.97], [2.94, 6.13, 26.97], [-0.02, 9.01, 27.05], [3.01, 11.98, 26.95], [4.5, 10.55, 28.53], [1.51, 7.58, 28.64], [1.64, 1.56, 28.52], [4.6, 4.67, 28.47], [2.82, 9.29, 30.32], [5.99, 0.24, 30.02], [3.97, 2.37, 29.53], [0.43, 5.55, 29.99], [2.77, 3.36, 31.65], [5.9, 9.33, 31.38], [2.76, 9.29, 43.21], [5.93, 9.29, 43.21], [1.28, 7.76, 43.35], [4.34, 10.71, 43.35], [1.28, 10.73, 43.29], [5.93, 6.19, 43.19], [2.75, 6.19, 43.18], [1.28, 10.8, 41.13], [1.28, 7.7, 41.1], [5.87, 6.25, 41.13], [2.81, 6.24, 41.13], [4.34, 10.79, 41.11], [4.34, 7.68, 41.09], [5.83, 6.3, 39.03], [2.85, 6.29, 39.03], [4.34, 10.75, 38.98], [1.28, 7.76, 38.98], [4.34, 7.76, 38.97], [2.86, 9.21, 38.91], [5.83, 9.23, 38.91], [4.35, 7.84, 36.86], [4.34, 10.71, 36.82], [2.81, 9.28, 36.82], [5.87, 9.28, 36.82], [1.28, 7.86, 36.81], [1.27, 10.73, 36.76], [2.78, 9.34, 34.74], [5.91, 9.34, 34.71], [1.29, 7.81, 34.65], [4.34, 10.8, 34.66], [1.28, 10.8, 34.67], [5.92, 6.29, 34.63], [2.77, 6.29, 34.66], [1.27, 4.99, 32.57], [1.34, 7.77, 32.58], [5.86, 6.38, 32.45], [2.85, 6.38, 32.5], [4.37, 4.97, 32.62], [4.34, 7.73, 32.5], [2.76, 3.29, 43.21], [5.93, 3.29, 43.21], [1.28, 1.77, 43.35], [4.34, 4.72, 43.35], [1.28, 4.73, 43.29], [5.93, 0.2, 43.19], [2.75, 0.2, 43.18], [1.28, 4.8, 41.13], [1.28, 1.7, 41.1], [5.87, 0.25, 41.13], [2.81, 0.25, 41.13], [4.34, 4.8, 41.11], [4.34, 1.69, 41.09], [5.83, 0.3, 39.03], [2.85, 0.3, 39.03], [4.34, 4.76, 38.98], [1.28, 1.77, 38.98], [4.34, 1.76, 38.97], [2.86, 3.22, 38.91], [5.83, 3.24, 38.91], [4.35, 1.85, 36.86], [4.34, 4.72, 36.82], [2.81, 3.28, 36.8], [5.87, 3.29, 36.81], [1.28, 1.86, 36.8], [1.28, 4.72, 36.77], [2.77, 3.35, 34.69], [5.92, 3.35, 34.69], [1.28, 1.8, 34.65], [4.35, 4.83, 34.66], [1.28, 4.82, 34.67], [5.91, 0.27, 34.62], [2.78, 0.26, 34.65], [1.33, 10.88, 32.57], [1.27, 1.68, 32.61], [5.88, 0.29, 32.44], [2.82, 0.31, 32.47], [4.29, 10.86, 32.59], [4.36, 1.63, 32.42]], "largest_force_eV_per_A": 0.018}, "notes_on_the_results": {"known_limit": "Against measurements of liquid metals on crystals with a gap, this method's works of separation did worse than predicting no change. They are those of ideal, clean faces, and can be many times the measured ones, above all on diamond, SiC and nitrides. Our DFT code often warns that a k-mesh, which is shifted off Γ, lacks the crystal's symmetry. For 107 bulk crystals with that warning, the HSE06 gaps were within 0.1 eV of VASP's. Its effect on the slabs is untested. ", "warnings": ["CdSnAs₂'s bare levels, and so the dipole, are those of its partly filled plane, and may be far from a real surface's. So may the line-up, where the crystals hardly bond.", "r²SCAN inverts CdSnAs₂'s bands, at least with spin–orbit coupling, so its shifts are those of its p and s levels at Γ, which were told apart once beforehand. Its edges are less sure for that.", "The Fermi level has reached r²SCAN's own conduction band, whose carriers hold it back, so the barriers are less sure. The edges are read just behind the relaxed atoms.", "A negative barrier's size isn't reliable, since the edges were corrected after the charge had settled, and the k-mesh misses the band's extremum. It means that there is little or no barrier, and that the other is about the gap.", "The joined cell has rearranged, moving an atom of As in CdSnAs₂ by 2.2 Å, and another search could end elsewhere.", "The crystals have begun to react or mix, and the values include that. These atoms have lost at least half of their shortest bonds to their own crystal, and are bonded to the other: 1 Sn of CdSnAs₂ (from As to Ti) and 1 As of CdSnAs₂ (from Sn to Ti)."]}, "run_times": ["structure search with the learned potential PET-MAD and D3 (142 atoms): 282 s on 16 vCPUs (Intel Xeon).", "r²SCAN+rVV10 potentials and edges of a bulk crystal in our DFT code (8 atoms): 7 s on 16 vCPUs (AMD EPYC).", "HSE06 band edges of a bulk crystal in our DFT code (8 atoms): 13 s on 16 vCPUs (AMD EPYC).", "r²SCAN+rVV10 relaxation of a slab in our DFT code, 5 runs (64 to 142 atoms): 74 to 635 s each on 16 vCPUs (AMD EPYC, Intel Xeon).", "r²SCAN+rVV10 single point of a slab in our DFT code, 2 runs (142 atoms): 441 to 517 s each on 60 vCPUs (Intel Xeon).", "r²SCAN+rVV10 single point of a slab in our DFT code, 3 runs (64 to 78 atoms): 66 to 154 s each on 16 vCPUs (AMD EPYC, Intel Xeon)."]}